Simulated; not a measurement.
{"series": "Thermal ALD on Al₃Ta(110) from TaBr5", "what_changes": "the co-reactant", "about": "These values are gathered from the members' own records, and the series may have further members that aren't given here. A pair of members is compared in the methods that have both. The methods disagree on it if two put it in opposite orders, each by more than any stated margin, and it's otherwise too close to tell if one is within that margin. Signs are counted likewise. A percentage is null where the mean size is within the margin. Agreement between methods doesn't show that they're right.", "quantities": [{"quantity": "the lowest temperature at which the film grows, limited or not, in K", "methods_and_checks": ["Our own mean-field simulations of thermal ALD on one face of the film, every 25 °C from 50 to 650 °C, with rate constants from plane-wave DFT: rev-vdW-DF2's structures and vibrations, and each functional's single points. Doses are 10 Pa of the precursor for 2 s and 100 Pa of each co-reactant for 10 s. optB88-vdW is close kin to rev-vdW-DF2, and RPBE has no dispersion, which can give a molecule a false barrier to landing. The model has only the film's own surface and buries free carbon only where a quantity says so, so it can miss the decomposition that ends a real window. It assumes that by-products never return, so that an uphill cycle can run, that a dose of Si or B limits itself, and that just one layer of a compound film can react in a cycle, and mixes freely. It also assumes that H and a co-reactant's own species don't crowd the precursor's, though in DFT's layers they do. Many windows rest on that, so a note gives rev-vdW-DF2's value with shared crowding where it differs. Each cycle has its own list of steps, whose choice can change a carbon-bearing precursor's growth hundreds of times, and decide whether there is any. A full layer can jam, since a step's products need their whole size in it, which can give a false lack of growth. Growth can be very sensitive to those sizes: making one residue 7% smaller cut one cycle's a hundredfold, and giving fragments that differ only in H their own sizes, in place of one, moved some onsets by over 200 K, in several functionals alike. Growth counts as the film's where it's near its composition, the precursor doesn't go on depositing with its residues, and no one foreign solid stays favoured, with over one atom a nm² of its foreign elements on the face, through all the doses (in unlimited growth, the precursor's) of the last cycle, or of most of the last ones where they swing. One usually is after some dose, so a real film may be impure. Growth doesn't count as self-limited where a longer dose of the precursor, or of a co-reactant with Al or Zn, was found to raise the deposit steeply, to several layers. All four functionals put every checked deposition from a halide, a carbonyl or RuO4 too far uphill, by about half of its enthalpy's mean size, so a lack of growth, or etching, may be false even where they agree. This model missed our pass mark against published processes (70% of each outcome right, and temperatures within 50 K, better than guessing their median and 75% in order). So did an earlier version, whose cases guided its changes. It ran at its own doses, on flat faces, and is fitted to no case, but wasn't built blind to any. Growth counted, self-limited or not, at any temperature that the paper tried, unless one foreign solid stayed favoured. The figures are rev-vdW-DF2's. Its new cases are too few for a pass. Of 6 processes that grew the metal, it grew it in 3, but all of those are just old cases with one more dose. In 6 that grew an oxide or a nitride, it grew no metal, but nothing else either. For 7 precursors, its temperatures of decomposition were a mean 219 K from the published ones (42% of the absolute temperature; +162 K with its sign), or 120 K (23%; +40 K) if their carbon can become graphite, against 85 K for guessing their median. Many of the published ones are only upper bounds, and one is disputed. On the old cases, which are no test of the changes, it grew the metal in 19 of the 24 that did (RPBE in 4, and rev-vdW-DF2 in 2 if every adsorbate crowds every other), and wrongly in 3 of the 11 that didn't. It was off by 78 K (16%; +58 K) in 18 lowest reported temperatures of growth, against 47 K for guessing, and by 267 K (50%; +255 K) in 8 of decomposition, or 126 K (24%; +37 K) with graphite, against 86 K. Temperatures outside 50 to 650 °C count as those ends, and without graphite 9 of the 15 precursors didn't decompose below 650 °C. Most of the processes that grew the metal burn the ligands of Ru, Rh or Ir, and none confirms the model's growth from a chloride, or of a silicide or an aluminide. The model also missed our pass mark on published processes for Co, Cu, Ni, Pt, W and four nitrides, with no silicide or aluminide among them. They were listed beforehand, but the model was then changed after runs on closely related cycles, and a few weren't calculated. In rev-vdW-DF2 it grew the metal in 13 of 15 that did (7 if every adsorbate crowds every other, and 4 in RPBE), though two of those were only a Cu precursor's own decomposition. The count stayed at 13 until more of nitrogen's steps were added, which made it 14, but that came after these results had been seen, so the gain is no test. It grew the metal in just 2 of 12 more that had been set aside as poorer tests. It grew a conducting nitride in 2 of 10 that did, and only from 450 °C. Of 28 that gave an oxide, another nitride or nothing, it wrongly grew the conductor in 11 (4 with that crowding), and nothing in 14. With O₂ or O₃ as the only co-reactant, all 12 processes of Co, Cu, Ni and W really gave oxides, but it gave the metal in 7. It was off by a mean 122 K (23% of the absolute temperature; +89 K with its sign) in 11 lowest reported temperatures of growth, most of all on the nitrides, against 79 K for guessing their median. In 11 temperatures of decomposition, many only bounds and none on Cu or Ni, it was off by 264 K (51%; +264 K), or 135 K (26%; +84 K) with graphite, against 66 K. Those figures count as 650 °C the 2 that didn't grow below that, and the 7 that didn't decompose (1 with graphite)."], "members": [{"member": "Al(C2H5)3", "note": "None up to 923 K in r²SCAN+rVV10. TaBr4 leaves as fast as its vapour pressure in the model allows at 125 to 200 °C in rev-vdW-DF2; 125 to 175 °C in r²SCAN+rVV10; 175 to 250 °C in optB88-vdW. That rate is an upper bound, and the pressure can be several powers of ten off, so any etching, onset or end of growth there is unsure. In rev-vdW-DF2 at 200 to 400 °C a dose converts or removes nearly all of the main solid in the one layer within reach, so with a deeper reach it might go on. Near or below the simulated amounts of Br*, DFT's layers rebuild the face or react, so their saturation is unsure, and a real face may go on reacting.", "rev-vdW-DF2": 473.0, "optB88-vdW": 473.0, "RPBE": 848.0}, {"member": "Al(CH3)2Cl and then H2", "note": "None up to 923 K in rev-vdW-DF2 and optB88-vdW. TaBr4 leaves as fast as its vapour pressure in the model allows at 125 to 150 °C in rev-vdW-DF2; 125 to 150 °C in r²SCAN+rVV10; 175 to 225 °C in optB88-vdW. That rate is an upper bound, and the pressure can be several powers of ten off, so any etching, onset or end of growth there is unsure. In rev-vdW-DF2 at 300 to 400 °C a dose converts or removes nearly all of the main solid in the one layer within reach, so with a deeper reach it might go on. Near or below the simulated amounts of Br* and Cl*, DFT's layers rebuild the face or react, so their saturation is unsure, and a real face may go on reacting.", "r²SCAN+rVV10": 623.0, "RPBE": 598.0}, {"member": "Al(CH3)3", "note": "None up to 923 K in r²SCAN+rVV10. With shared crowding, 673 K. TaBr4 leaves as fast as its vapour pressure in the model allows at 125 to 150 °C in rev-vdW-DF2; 125 to 150 °C in r²SCAN+rVV10; 175 to 225 °C in optB88-vdW. That rate is an upper bound, and the pressure can be several powers of ten off, so any etching, onset or end of growth there is unsure. In rev-vdW-DF2 at 250 to 400 °C a dose converts or removes nearly all of the main solid in the one layer within reach, so with a deeper reach it might go on. Near or below the simulated amounts of Br*, DFT's layers rebuild the face or react, so their saturation is unsure, and a real face may go on reacting.", "rev-vdW-DF2": 598.0, "optB88-vdW": 648.0, "RPBE": 848.0}, {"member": "Al(CH3)3 and then H2", "note": "None up to 923 K in optB88-vdW. TaBr4 leaves as fast as its vapour pressure in the model allows at 125 to 150 °C in rev-vdW-DF2; 125 to 150 °C in r²SCAN+rVV10; 175 to 225 °C in optB88-vdW. That rate is an upper bound, and the pressure can be several powers of ten off, so any etching, onset or end of growth there is unsure. In rev-vdW-DF2 at 300 to 400 °C a dose converts or removes nearly all of the main solid in the one layer within reach, so with a deeper reach it might go on. Near or below the simulated amounts of Br*, DFT's layers rebuild the face or react, so their saturation is unsure, and a real face may go on reacting.", "rev-vdW-DF2": 898.0, "r²SCAN+rVV10": 698.0, "RPBE": 848.0}, {"member": "Al(CH3CH(CH2)CH3)3", "note": "None up to 923 K in r²SCAN+rVV10, optB88-vdW and RPBE. With shared crowding, none. AlBr or TaBr4 leaves as fast as its vapour pressure in the model allows at 125 to 200 °C in rev-vdW-DF2; 125 to 200 °C in r²SCAN+rVV10; 175 to 250 °C in optB88-vdW. That rate is an upper bound, and the pressure can be several powers of ten off, so any etching, onset or end of growth there is unsure. At 125 °C in rev-vdW-DF2 the cycles don't settle, but swing, and their mean is given. Such swings need the model's uniform layer, and may not be real. Whether the film grows up to 400 °C in rev-vdW-DF2 is reversed if a metal atom can join or leave the film with one halogen, as at a kink. In rev-vdW-DF2 at 125 and 175 to 400 °C a dose converts or removes nearly all of the main solid in the one layer within reach, so with a deeper reach it might go on. Near or below the simulated amounts of Br* and H*, DFT's layers rebuild the face or react, so their saturation is unsure, and a real face may go on reacting.", "rev-vdW-DF2": 348.0}, {"member": "Al(N(CH3)2)3 and then H2", "note": "None up to 923 K in rev-vdW-DF2, r²SCAN+rVV10, optB88-vdW and RPBE. In r²SCAN+rVV10 and optB88-vdW it may lie at a temperature above 673 K whose equations couldn't be integrated. With shared crowding, 673 K. The cycles already deposit from 598 K in rev-vdW-DF2 (solid TaN) and 623 K in optB88-vdW (solid TaN), and only the favouring of that solid keeps this from counting. How much of it would form wasn't calculated. TaBr4 leaves as fast as its vapour pressure in the model allows at 125 to 150 °C in rev-vdW-DF2; 125 to 150 °C in r²SCAN+rVV10; 175 to 200 °C in optB88-vdW. That rate is an upper bound, and the pressure can be several powers of ten off, so any etching, onset or end of growth there is unsure. In rev-vdW-DF2 at 300 to 400 °C a dose converts or removes nearly all of the main solid in the one layer within reach, so with a deeper reach it might go on. Near or below the simulated amounts of Br* and N*, DFT's layers rebuild the face or react, so their saturation is unsure, and a real face may go on reacting."}, {"member": "AlCl3 and then H2", "note": "None up to 923 K in rev-vdW-DF2, r²SCAN+rVV10, optB88-vdW and RPBE. TaBr4 leaves as fast as its vapour pressure in the model allows at 125 °C in rev-vdW-DF2; 125 °C in r²SCAN+rVV10; 175 °C in optB88-vdW. That rate is an upper bound, and the pressure can be several powers of ten off, so any etching, onset or end of growth there is unsure. Up to 400 °C the film is etched as TaCl4 in only some functionals (400 °C in RPBE), so that may be their error. Near or below the simulated amounts of Br* and Cl*, DFT's layers rebuild the face or react, so their saturation is unsure, and a real face may go on reacting."}, {"member": "AlH(CH3)2", "note": "None up to 923 K in r²SCAN+rVV10. With shared crowding, none. TaBr4 leaves as fast as its vapour pressure in the model allows at 125 to 175 °C in rev-vdW-DF2; 125 to 175 °C in r²SCAN+rVV10; 175 to 250 °C in optB88-vdW. That rate is an upper bound, and the pressure can be several powers of ten off, so any etching, onset or end of growth there is unsure. At 225 °C in optB88-vdW; 175 °C in RPBE the cycles don't settle, but swing, and their mean is given. Such swings need the model's uniform layer, and may not be real. In rev-vdW-DF2 at 175 to 400 °C a dose converts or removes nearly all of the main solid in the one layer within reach, so with a deeper reach it might go on. Near or below the simulated amounts of Br*, DFT's layers rebuild the face or react, so their saturation is unsure, and a real face may go on reacting.", "rev-vdW-DF2": 473.0, "optB88-vdW": 498.0, "RPBE": 473.0}, {"member": "AlH3(N(CH3)3)", "note": "None up to 923 K in r²SCAN+rVV10. With shared crowding, 473 K. No calculated solid limits how fast AlH3, AlH2Br and AlHBr2 can leave, so that volatility is assumed. TaBr4 leaves as fast as its vapour pressure in the model allows at 125 to 175 °C in rev-vdW-DF2; 125 to 200 °C in r²SCAN+rVV10; 175 to 250 °C in optB88-vdW. That rate is an upper bound, and the pressure can be several powers of ten off, so any etching, onset or end of growth there is unsure. In rev-vdW-DF2 at 150 to 400 °C a dose converts or removes nearly all of the main solid in the one layer within reach, so with a deeper reach it might go on. Near or below the simulated amounts of Br* and H*, DFT's layers rebuild the face or react, so their saturation is unsure, and a real face may go on reacting.", "rev-vdW-DF2": 398.0, "optB88-vdW": 398.0, "RPBE": 373.0}, {"member": "AlI3 and then H2", "note": "None up to 923 K in rev-vdW-DF2, r²SCAN+rVV10, optB88-vdW and RPBE. TaBr4 leaves as fast as its vapour pressure in the model allows at 125 to 150 °C in rev-vdW-DF2; 125 °C in r²SCAN+rVV10; 175 to 200 °C in optB88-vdW. That rate is an upper bound, and the pressure can be several powers of ten off, so any etching, onset or end of growth there is unsure. Near or below the simulated amounts of Br*, DFT's layers rebuild the face or react, so their saturation is unsure, and a real face may go on reacting."}], "agreement": {"margin": 25.0, "all methods but RPBE": {"on_each_member's_sign": {"agree": 5, "disagree": 0}, "on_each_pair's_order": {"agree": 5, "disagree": 0, "too_close_to_tell": 1}}, "all methods": {"on_each_member's_sign": {"agree": 6, "disagree": 0}, "on_each_pair's_order": {"agree": 7, "disagree": 0, "too_close_to_tell": 4}}, "optB88-vdW against rev-vdW-DF2": {"on_each_member's_sign": {"agree": 4, "disagree": 0}, "on_each_pair's_order": {"agree": 5, "disagree": 0, "too_close_to_tell": 1}, "mean_difference": 18.8, "mean_absolute_difference_as_percent_of_the_mean_size": 3.9, "mean_absolute_difference_in_changes_between_members_as_percent_of_their_mean_size": 29.2}, "RPBE against rev-vdW-DF2": {"on_each_member's_sign": {"agree": 5, "disagree": 0}, "on_each_pair's_order": {"agree": 6, "disagree": 0, "too_close_to_tell": 4}, "mean_difference": 110.0, "mean_absolute_difference_as_percent_of_the_mean_size": 24.6, "mean_absolute_difference_in_changes_between_members_as_percent_of_their_mean_size": 100.0}}}, {"quantity": "the width of the film's window of self-limited growth up to 400 °C, in K (25 for each temperature in it)", "methods_and_checks": ["Our own mean-field simulations of thermal ALD on one face of the film, every 25 °C from 50 to 650 °C, with rate constants from plane-wave DFT: rev-vdW-DF2's structures and vibrations, and each functional's single points. Doses are 10 Pa of the precursor for 2 s and 100 Pa of each co-reactant for 10 s. optB88-vdW is close kin to rev-vdW-DF2, and RPBE has no dispersion, which can give a molecule a false barrier to landing. The model has only the film's own surface and buries free carbon only where a quantity says so, so it can miss the decomposition that ends a real window. It assumes that by-products never return, so that an uphill cycle can run, that a dose of Si or B limits itself, and that just one layer of a compound film can react in a cycle, and mixes freely. It also assumes that H and a co-reactant's own species don't crowd the precursor's, though in DFT's layers they do. Many windows rest on that, so a note gives rev-vdW-DF2's value with shared crowding where it differs. Each cycle has its own list of steps, whose choice can change a carbon-bearing precursor's growth hundreds of times, and decide whether there is any. A full layer can jam, since a step's products need their whole size in it, which can give a false lack of growth. Growth can be very sensitive to those sizes: making one residue 7% smaller cut one cycle's a hundredfold, and giving fragments that differ only in H their own sizes, in place of one, moved some onsets by over 200 K, in several functionals alike. Growth counts as the film's where it's near its composition, the precursor doesn't go on depositing with its residues, and no one foreign solid stays favoured, with over one atom a nm² of its foreign elements on the face, through all the doses (in unlimited growth, the precursor's) of the last cycle, or of most of the last ones where they swing. One usually is after some dose, so a real film may be impure. Growth doesn't count as self-limited where a longer dose of the precursor, or of a co-reactant with Al or Zn, was found to raise the deposit steeply, to several layers. All four functionals put every checked deposition from a halide, a carbonyl or RuO4 too far uphill, by about half of its enthalpy's mean size, so a lack of growth, or etching, may be false even where they agree. This model missed our pass mark against published processes (70% of each outcome right, and temperatures within 50 K, better than guessing their median and 75% in order). So did an earlier version, whose cases guided its changes. It ran at its own doses, on flat faces, and is fitted to no case, but wasn't built blind to any. Growth counted, self-limited or not, at any temperature that the paper tried, unless one foreign solid stayed favoured. The figures are rev-vdW-DF2's. Its new cases are too few for a pass. Of 6 processes that grew the metal, it grew it in 3, but all of those are just old cases with one more dose. In 6 that grew an oxide or a nitride, it grew no metal, but nothing else either. For 7 precursors, its temperatures of decomposition were a mean 219 K from the published ones (42% of the absolute temperature; +162 K with its sign), or 120 K (23%; +40 K) if their carbon can become graphite, against 85 K for guessing their median. Many of the published ones are only upper bounds, and one is disputed. On the old cases, which are no test of the changes, it grew the metal in 19 of the 24 that did (RPBE in 4, and rev-vdW-DF2 in 2 if every adsorbate crowds every other), and wrongly in 3 of the 11 that didn't. It was off by 78 K (16%; +58 K) in 18 lowest reported temperatures of growth, against 47 K for guessing, and by 267 K (50%; +255 K) in 8 of decomposition, or 126 K (24%; +37 K) with graphite, against 86 K. Temperatures outside 50 to 650 °C count as those ends, and without graphite 9 of the 15 precursors didn't decompose below 650 °C. Most of the processes that grew the metal burn the ligands of Ru, Rh or Ir, and none confirms the model's growth from a chloride, or of a silicide or an aluminide. The model also missed our pass mark on published processes for Co, Cu, Ni, Pt, W and four nitrides, with no silicide or aluminide among them. They were listed beforehand, but the model was then changed after runs on closely related cycles, and a few weren't calculated. In rev-vdW-DF2 it grew the metal in 13 of 15 that did (7 if every adsorbate crowds every other, and 4 in RPBE), though two of those were only a Cu precursor's own decomposition. The count stayed at 13 until more of nitrogen's steps were added, which made it 14, but that came after these results had been seen, so the gain is no test. It grew the metal in just 2 of 12 more that had been set aside as poorer tests. It grew a conducting nitride in 2 of 10 that did, and only from 450 °C. Of 28 that gave an oxide, another nitride or nothing, it wrongly grew the conductor in 11 (4 with that crowding), and nothing in 14. With O₂ or O₃ as the only co-reactant, all 12 processes of Co, Cu, Ni and W really gave oxides, but it gave the metal in 7. It was off by a mean 122 K (23% of the absolute temperature; +89 K with its sign) in 11 lowest reported temperatures of growth, most of all on the nitrides, against 79 K for guessing their median. In 11 temperatures of decomposition, many only bounds and none on Cu or Ni, it was off by 264 K (51%; +264 K), or 135 K (26%; +84 K) with graphite, against 66 K. Those figures count as 650 °C the 2 that didn't grow below that, and the 7 that didn't decompose (1 with graphite)."], "members": [{"member": "Al(C2H5)3", "note": "TaBr4 leaves as fast as its vapour pressure in the model allows at 125 to 200 °C in rev-vdW-DF2; 125 to 175 °C in r²SCAN+rVV10; 175 to 250 °C in optB88-vdW. That rate is an upper bound, and the pressure can be several powers of ten off, so any etching, onset or end of growth there is unsure. In rev-vdW-DF2 at 200 to 400 °C a dose converts or removes nearly all of the main solid in the one layer within reach, so with a deeper reach it might go on. Near or below the simulated amounts of Br*, DFT's layers rebuild the face or react, so their saturation is unsure, and a real face may go on reacting.", "rev-vdW-DF2": 0.0, "r²SCAN+rVV10": 0.0, "optB88-vdW": 0.0, "RPBE": 0.0}, {"member": "Al(CH3)2Cl and then H2", "note": "TaBr4 leaves as fast as its vapour pressure in the model allows at 125 to 150 °C in rev-vdW-DF2; 125 to 150 °C in r²SCAN+rVV10; 175 to 225 °C in optB88-vdW. That rate is an upper bound, and the pressure can be several powers of ten off, so any etching, onset or end of growth there is unsure. In rev-vdW-DF2 at 300 to 400 °C a dose converts or removes nearly all of the main solid in the one layer within reach, so with a deeper reach it might go on. Near or below the simulated amounts of Br* and Cl*, DFT's layers rebuild the face or react, so their saturation is unsure, and a real face may go on reacting.", "rev-vdW-DF2": 0.0, "r²SCAN+rVV10": 75.0, "optB88-vdW": 0.0, "RPBE": 0.0}, {"member": "Al(CH3)3", "note": "TaBr4 leaves as fast as its vapour pressure in the model allows at 125 to 150 °C in rev-vdW-DF2; 125 to 150 °C in r²SCAN+rVV10; 175 to 225 °C in optB88-vdW. That rate is an upper bound, and the pressure can be several powers of ten off, so any etching, onset or end of growth there is unsure. In rev-vdW-DF2 at 250 to 400 °C a dose converts or removes nearly all of the main solid in the one layer within reach, so with a deeper reach it might go on. Near or below the simulated amounts of Br*, DFT's layers rebuild the face or react, so their saturation is unsure, and a real face may go on reacting.", "rev-vdW-DF2": 0.0, "r²SCAN+rVV10": 0.0, "optB88-vdW": 0.0, "RPBE": 0.0}, {"member": "Al(CH3)3 and then H2", "note": "TaBr4 leaves as fast as its vapour pressure in the model allows at 125 to 150 °C in rev-vdW-DF2; 125 to 150 °C in r²SCAN+rVV10; 175 to 225 °C in optB88-vdW. That rate is an upper bound, and the pressure can be several powers of ten off, so any etching, onset or end of growth there is unsure. In rev-vdW-DF2 at 300 to 400 °C a dose converts or removes nearly all of the main solid in the one layer within reach, so with a deeper reach it might go on. Near or below the simulated amounts of Br*, DFT's layers rebuild the face or react, so their saturation is unsure, and a real face may go on reacting.", "rev-vdW-DF2": 0.0, "r²SCAN+rVV10": 0.0, "optB88-vdW": 0.0, "RPBE": 0.0}, {"member": "Al(CH3CH(CH2)CH3)3", "note": "AlBr or TaBr4 leaves as fast as its vapour pressure in the model allows at 125 to 200 °C in rev-vdW-DF2; 125 to 200 °C in r²SCAN+rVV10; 175 to 250 °C in optB88-vdW. That rate is an upper bound, and the pressure can be several powers of ten off, so any etching, onset or end of growth there is unsure. At 125 °C in rev-vdW-DF2 the cycles don't settle, but swing, and their mean is given. Such swings need the model's uniform layer, and may not be real. Whether the film grows up to 400 °C in rev-vdW-DF2 is reversed if a metal atom can join or leave the film with one halogen, as at a kink. In rev-vdW-DF2 at 125 and 175 to 400 °C a dose converts or removes nearly all of the main solid in the one layer within reach, so with a deeper reach it might go on. Near or below the simulated amounts of Br* and H*, DFT's layers rebuild the face or react, so their saturation is unsure, and a real face may go on reacting.", "rev-vdW-DF2": 0.0, "r²SCAN+rVV10": 0.0, "optB88-vdW": 0.0, "RPBE": 0.0}, {"member": "Al(N(CH3)2)3 and then H2", "note": "With shared crowding, 25 K. TaBr4 leaves as fast as its vapour pressure in the model allows at 125 to 150 °C in rev-vdW-DF2; 125 to 150 °C in r²SCAN+rVV10; 175 to 200 °C in optB88-vdW. That rate is an upper bound, and the pressure can be several powers of ten off, so any etching, onset or end of growth there is unsure. In rev-vdW-DF2 at 300 to 400 °C a dose converts or removes nearly all of the main solid in the one layer within reach, so with a deeper reach it might go on. Near or below the simulated amounts of Br* and N*, DFT's layers rebuild the face or react, so their saturation is unsure, and a real face may go on reacting.", "rev-vdW-DF2": 0.0, "r²SCAN+rVV10": 0.0, "optB88-vdW": 0.0, "RPBE": 0.0}, {"member": "AlCl3 and then H2", "note": "TaBr4 leaves as fast as its vapour pressure in the model allows at 125 °C in rev-vdW-DF2; 125 °C in r²SCAN+rVV10; 175 °C in optB88-vdW. That rate is an upper bound, and the pressure can be several powers of ten off, so any etching, onset or end of growth there is unsure. Up to 400 °C the film is etched as TaCl4 in only some functionals (400 °C in RPBE), so that may be their error. Near or below the simulated amounts of Br* and Cl*, DFT's layers rebuild the face or react, so their saturation is unsure, and a real face may go on reacting.", "rev-vdW-DF2": 0.0, "r²SCAN+rVV10": 0.0, "optB88-vdW": 0.0, "RPBE": 0.0}, {"member": "AlH(CH3)2", "note": "TaBr4 leaves as fast as its vapour pressure in the model allows at 125 to 175 °C in rev-vdW-DF2; 125 to 175 °C in r²SCAN+rVV10; 175 to 250 °C in optB88-vdW. That rate is an upper bound, and the pressure can be several powers of ten off, so any etching, onset or end of growth there is unsure. At 225 °C in optB88-vdW; 175 °C in RPBE the cycles don't settle, but swing, and their mean is given. Such swings need the model's uniform layer, and may not be real. In rev-vdW-DF2 at 175 to 400 °C a dose converts or removes nearly all of the main solid in the one layer within reach, so with a deeper reach it might go on. Near or below the simulated amounts of Br*, DFT's layers rebuild the face or react, so their saturation is unsure, and a real face may go on reacting.", "rev-vdW-DF2": 0.0, "r²SCAN+rVV10": 0.0, "optB88-vdW": 0.0, "RPBE": 0.0}, {"member": "AlH3(N(CH3)3)", "note": "No calculated solid limits how fast AlH3, AlH2Br and AlHBr2 can leave, so that volatility is assumed. TaBr4 leaves as fast as its vapour pressure in the model allows at 125 to 175 °C in rev-vdW-DF2; 125 to 200 °C in r²SCAN+rVV10; 175 to 250 °C in optB88-vdW. That rate is an upper bound, and the pressure can be several powers of ten off, so any etching, onset or end of growth there is unsure. In rev-vdW-DF2 at 150 to 400 °C a dose converts or removes nearly all of the main solid in the one layer within reach, so with a deeper reach it might go on. Near or below the simulated amounts of Br* and H*, DFT's layers rebuild the face or react, so their saturation is unsure, and a real face may go on reacting.", "rev-vdW-DF2": 0.0, "r²SCAN+rVV10": 0.0, "optB88-vdW": 0.0, "RPBE": 0.0}, {"member": "AlI3 and then H2", "note": "TaBr4 leaves as fast as its vapour pressure in the model allows at 125 to 150 °C in rev-vdW-DF2; 125 °C in r²SCAN+rVV10; 175 to 200 °C in optB88-vdW. That rate is an upper bound, and the pressure can be several powers of ten off, so any etching, onset or end of growth there is unsure. Near or below the simulated amounts of Br*, DFT's layers rebuild the face or react, so their saturation is unsure, and a real face may go on reacting.", "rev-vdW-DF2": 0.0, "r²SCAN+rVV10": 0.0, "optB88-vdW": 0.0, "RPBE": 0.0}], "agreement": {"margin": 25.0, "all methods but RPBE": {"on_each_member's_sign": {"agree": 0, "disagree": 0, "too_close_to_tell": 10}, "on_each_pair's_order": {"agree": 0, "disagree": 0, "too_close_to_tell": 45}}, "all methods": {"on_each_member's_sign": {"agree": 0, "disagree": 0, "too_close_to_tell": 10}, "on_each_pair's_order": {"agree": 0, "disagree": 0, "too_close_to_tell": 45}}, "r²SCAN+rVV10 against rev-vdW-DF2": {"on_each_member's_sign": {"agree": 0, "disagree": 0, "too_close_to_tell": 10}, "on_each_pair's_order": {"agree": 0, "disagree": 0, "too_close_to_tell": 45}, "mean_difference": 7.5, "mean_absolute_difference_as_percent_of_the_mean_size": null, "mean_absolute_difference_in_changes_between_members_as_percent_of_their_mean_size": null}, "optB88-vdW against rev-vdW-DF2": {"on_each_member's_sign": {"agree": 0, "disagree": 0, "too_close_to_tell": 10}, "on_each_pair's_order": {"agree": 0, "disagree": 0, "too_close_to_tell": 45}, "mean_difference": 0.0, "mean_absolute_difference_as_percent_of_the_mean_size": null, "mean_absolute_difference_in_changes_between_members_as_percent_of_their_mean_size": null}, "RPBE against rev-vdW-DF2": {"on_each_member's_sign": {"agree": 0, "disagree": 0, "too_close_to_tell": 10}, "on_each_pair's_order": {"agree": 0, "disagree": 0, "too_close_to_tell": 45}, "mean_difference": 0.0, "mean_absolute_difference_as_percent_of_the_mean_size": null, "mean_absolute_difference_in_changes_between_members_as_percent_of_their_mean_size": null}}}]}